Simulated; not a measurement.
{"series": "Pairs of La on a site of Hf with a defect between the sites in monoclinic HfO2, at the charge +2", "what_changes": "the partner", "about": "These values are gathered from the members' own records, and the series may have further members that aren't given here. A pair of members is compared in the methods that have both. The methods disagree on it if two put it in opposite orders, each by more than any stated margin, and it's otherwise too close to tell if one is within that margin. Signs are counted likewise. A percentage is null where the mean size is within the margin. Agreement between methods doesn't show that they're right.", "quantities": [{"quantity": "the relaxation volume with the Fermi level tied to the conduction band's edge, in Å³", "methods_and_checks": ["Plane-wave PAW DFT, from supercells' stresses, with each method on its own lattice. Against measurements, and as a share of their mean size, HSE06 missed the volumes of 12 dopants in Si, Ge, GaAs and diamond by 20% on average, the pressure shifts of 16 levels in Si, Ge, GaAs and InP by 19%, and the traceless dipoles of 6 defects in Si and diamond by 26%, with every clear sign right. Most of those levels' shifts are largely the band's own. No other host was checked, and so no oxide or nitride."], "members": [{"member": "an interstitial Cu", "HSE06": 22.6, "DD-r²SCAN": 24.5, "r²SCAN": 24.4}, {"member": "an interstitial Li", "HSE06": 15.3, "DD-r²SCAN": 16.0, "r²SCAN": 15.9}], "agreement": {"margin": 0.7, "all methods": {"on_each_member's_sign": {"agree": 2, "disagree": 0}, "on_each_pair's_order": {"agree": 1, "disagree": 0}}, "DD-r²SCAN against HSE06": {"on_each_member's_sign": {"agree": 2, "disagree": 0}, "on_each_pair's_order": {"agree": 1, "disagree": 0}, "mean_difference": 1.3, "mean_absolute_difference_as_percent_of_the_mean_size": 6.9, "mean_absolute_difference_in_changes_between_members_as_percent_of_their_mean_size": 16.4}, "r²SCAN against HSE06": {"on_each_member's_sign": {"agree": 2, "disagree": 0}, "on_each_pair's_order": {"agree": 1, "disagree": 0}, "mean_difference": 1.2, "mean_absolute_difference_as_percent_of_the_mean_size": 6.3, "mean_absolute_difference_in_changes_between_members_as_percent_of_their_mean_size": 16.4}}}]}